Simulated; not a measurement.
{"series": "Adsorption of InMe3 on monoclinic ZrO₂(-111), beyond DFT", "what_changes": "how the surface is ended", "about": "These values are gathered from the members' own records, and the series may have further members that aren't given here. A pair of members is compared in the methods that have both. The methods disagree on it if two put it in opposite orders, each by more than any stated margin, and it's otherwise too close to tell if one is within that margin. Signs are counted likewise. A percentage is null where the mean size is within the margin. Agreement between methods doesn't show that they're right.", "quantities": [{"quantity": "adsorption energy, in eV", "methods_and_checks": ["Plane-wave PAW DFT, with one adsorbate in a periodic slab's cell. A learned potential proposed the poses, r²SCAN+rVV10 relaxed the best, and the other functionals took its lowest structure, which they relaxed again on metals and left as it was elsewhere, so another form may be lower in them. Each value is for the lowest structure found in which the adsorbate stays whole, counted from the clean slab and the free adsorbate, and is negative for binding. A member that reacted in every start, or in effect in its lowest structure, is missing. Reactions weren't searched for and no barrier was calculated, so a member with no remark on a lower product may be only metastable too. Members can also differ in their cell, as each one's coverage shows, and unlike surfaces in their slab's thickness and in how fully they're ended. The methods beyond DFT are single points on r²SCAN+rVV10's structures. The RPA takes the whole slab and PBEsol's orbitals, and rSE adds renormalised single excitations. A CCSD(T)-corrected value is RPA+rSE's on the slab, or failing that r²SCAN+rVV10's, plus CCSD(T)'s difference from it on a capped cluster."], "members": [{"member": "bare monoclinic ZrO₂(-111)", "note": "0.8 per nm²; In bonded to the surface's O at 2.18 Å; in r²SCAN+rVV10 its class is unchecked against measurements; in RPA+rSE its class is unchecked against measurements", "RPA+rSE": -1.47, "RPA": -1.24, "r²SCAN+rVV10": -1.51, "rev-vdW-DF2": -1.14, "RPBE-D3": -1.05, "HSE06-D3": -1.62, "ωB97M-V": -1.55}, {"member": "hydroxylated monoclinic ZrO₂(-111), with 4.5 bridging OH per nm²", "note": "0.8 per nm²; In bonded to the surface's O at 2.23 Å, with 1 Zr–O bond of the slab opened; in r²SCAN+rVV10 its class is unchecked against measurements; in RPA+rSE its class is unchecked against measurements", "RPA+rSE": -1.28, "RPA": -1.13, "r²SCAN+rVV10": -1.41, "rev-vdW-DF2": -1.02, "RPBE-D3": -1.0, "HSE06-D3": -1.53, "ωB97M-V": -1.42}], "agreement": {"margin": 0.05, "all methods": {"on_each_member's_sign": {"agree": 2, "disagree": 0}, "on_each_pair's_order": {"agree": 0, "disagree": 0, "too_close_to_tell": 1}}, "RPA against RPA+rSE": {"on_each_member's_sign": {"agree": 2, "disagree": 0}, "on_each_pair's_order": {"agree": 1, "disagree": 0}, "mean_difference": 0.19, "mean_absolute_difference_as_percent_of_the_mean_size": 13.8, "mean_absolute_difference_in_changes_between_members_as_percent_of_their_mean_size": 42.1}, "r²SCAN+rVV10 against RPA+rSE": {"on_each_member's_sign": {"agree": 2, "disagree": 0}, "on_each_pair's_order": {"agree": 1, "disagree": 0}, "mean_difference": -0.085, "mean_absolute_difference_as_percent_of_the_mean_size": 6.2, "mean_absolute_difference_in_changes_between_members_as_percent_of_their_mean_size": 47.4}, "rev-vdW-DF2 against RPA+rSE": {"on_each_member's_sign": {"agree": 2, "disagree": 0}, "on_each_pair's_order": {"agree": 1, "disagree": 0}, "mean_difference": 0.295, "mean_absolute_difference_as_percent_of_the_mean_size": 21.5, "mean_absolute_difference_in_changes_between_members_as_percent_of_their_mean_size": 36.8}, "RPBE-D3 against RPA+rSE": {"on_each_member's_sign": {"agree": 2, "disagree": 0}, "on_each_pair's_order": {"agree": 0, "disagree": 0, "too_close_to_tell": 1}, "mean_difference": 0.35, "mean_absolute_difference_as_percent_of_the_mean_size": 25.5, "mean_absolute_difference_in_changes_between_members_as_percent_of_their_mean_size": 73.7}, "HSE06-D3 against RPA+rSE": {"on_each_member's_sign": {"agree": 2, "disagree": 0}, "on_each_pair's_order": {"agree": 1, "disagree": 0}, "mean_difference": -0.2, "mean_absolute_difference_as_percent_of_the_mean_size": 14.5, "mean_absolute_difference_in_changes_between_members_as_percent_of_their_mean_size": 52.6}, "ωB97M-V against RPA+rSE": {"on_each_member's_sign": {"agree": 2, "disagree": 0}, "on_each_pair's_order": {"agree": 1, "disagree": 0}, "mean_difference": -0.11, "mean_absolute_difference_as_percent_of_the_mean_size": 8.0, "mean_absolute_difference_in_changes_between_members_as_percent_of_their_mean_size": 31.6}}}]}